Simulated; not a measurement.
{"formula": "CaIr2In5", "space_group": "Immm", "property": "orbital make-up of the electronic states", "method": {"name": "r²SCAN, with Löwdin's projections of the states", "program": "our DFT code", "known_error": "In our tests on 61 crystals, our DFT code and VASP agreed within 0.05 eV on a centre and 1 point on a share nine times in ten, but another choice of orbitals often changes a share by 10 to 60% of itself, and typically moves a centre by 0.1 eV, or by 0.3 for an early metal's d and 0.7 for a metal's p."}, "notes": ["Our DFT code projects the states on free atoms' orbitals, made orthogonal by Löwdin's method, and our own script averages over energy, so counts and shares are approximate.", "A shell's centre is the mean energy of the middle 80% of its filled states, over all its element's atoms, and its marks are the means around their 10% and 90% points. Its count includes its share of the bonds, so a formally empty shell has one too.", "Energies are from the Fermi level, and states are counted down to −12 eV, or −17 for In 5s and In 5p. A shell may have gaps between its marks, so its centre is a mean and needn't be a level. Weight in a distant band can pull a mark far out, and the centre too.", "Densities of states are of both spins, and are converged to about 5%, except beside narrow peaks and in dips. Those at the Fermi level are averaged over about 0.1 eV, so beside a steep edge they take in its tail.", "The rest of the states lies in shells that aren't named, such as most elements' outer s, or in no orbital, as between the atoms. Most metals' empty p shells aren't projected on, so their neighbours' counts and shares take in part of that weight.", "The empty d shell of Ca is projected on for the shares, and not for the counts.", "The d shell of Ca is wide enough to take in part of the neighbours' states, so its weight at the Fermi level can be too high.", "These states are calculated without spin–orbit coupling, which would split In 5p and Ir 5d."], "values": {"filled_shells": {"Ir 5d": {"electrons_per_atom": 8.2, "centre_eV": -2.32, "lower_mark_eV": -4.0, "upper_mark_eV": -1.0}, "In 5s": {"electrons_per_atom": 1.1, "centre_eV": -5.78, "lower_mark_eV": -9.0, "upper_mark_eV": -2.1}, "In 5p": {"electrons_per_atom": 2.1, "centre_eV": -3.41, "lower_mark_eV": -7.6, "upper_mark_eV": -0.6}}, "states_at_the_fermi_level_per_eV_per_atom": 0.41, "mean_states_per_eV_per_atom_in_ranges_from_the_fermi_level": {"−1.5 to 0 eV": 0.56, "−0.3 to 0 eV": 0.45, "0 to 0.3 eV": 0.38, "0 to 1.5 eV": 0.34}, "shares_at_the_fermi_level_percent": {"In 5p": 47, "Ir 5d": 32, "Ca 3d": 7, "In 5s": 6, "the rest": 8}, "states_at_the_fermi_level_per_eV_per_atom_of_its_element": {"Ca 3d": 0.23, "Ir 5d": 0.53, "In 5s": 0.042, "In 5p": 0.31}}, "structure": {"cell": {"a": 4.1, "b": 8.085, "c": 10.927}, "sites": [["Ca", "2a", 0, 0, 0], ["Ir", "4j", 0.5, 0, 0.2604], ["In", "2d", 0.5, 0, 0.5], ["In", "8l", 0, 0.2045, 0.3498]], "relaxed_in": "r²SCAN", "starting_structure": "a guess, made by putting other elements into a known structure and scaling its cell"}, "ground_state": {"method": "r²SCAN", "program": "our DFT code", "energy_above_hull_meV_per_atom": 75, "magnetic_order": "none"}, "notes_on_the_results": {"notes": ["Within 1.5 eV of the Fermi level the density of states, per eV and atom and averaged over about 0.1 eV, is highest (0.67) at −0.95 eV. Within 1.5 eV of the Fermi level it is lowest (0.31) at +0.50 eV."]}, "run_times": {"this_property": ["Our DFT code, r²SCAN single point with density of states, 2 runs (8 atoms, 10×10×10 k-mesh, 18×18×18 k-mesh for the density of states): 51 to 57 s each on 16 vCPUs (AMD EPYC).", "Of these, the runs added for the analysis of the shells (methods run: r²SCAN) used 14 vCPU-minutes.", "Of these, the runs added for the analysis of the Fermi level (methods run: r²SCAN) used 15 vCPU-minutes.", "A calculation may also rest on runs that weren't added for it."]}}